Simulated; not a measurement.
{"formula": "Ti3PO", "space_group": "Cmcm", "property": "plasma frequency and Fermi velocity", "method": {"name": "r²SCAN", "program": "The DFT code and BoltzTraP2 26.3.1", "known_error": "In our tests on 28 metals, its plasma frequencies missed the measured ones by 13% in the median and were mostly too high, most of all in the magnets Fe and FeSn, at 1.7 and 2.6 times the measured."}, "notes": ["BoltzTraP2 interpolated the bands from 707 irreducible k-points. The sums over the Fermi surface are at 300 K, without spin–orbit coupling. The plasma frequency is Drude's, unscreened. All electrons are taken to have one mean free path λ, which isn't calculated. Correlations that make electrons heavier are left out."], "values": {"plasma_frequency_eV": 3.35, "rms_fermi_velocity_1e5_m_per_s": 3.12, "resistivity_times_mean_free_path_1e-16_ohm_m2": 15.5, "lowest_plasma_frequency_eV": 2.33, "highest_plasma_frequency_eV": 4.46, "resistivity_times_mean_free_path_along_best_axis_1e-16_ohm_m2": 10.3, "resistivity_times_mean_free_path_along_worst_axis_1e-16_ohm_m2": 25.1}, "structure": {"cell": {"a": 3.245, "b": 10.071, "c": 7.695}, "sites": [["Ti", "4c", 0, 0.06, 0.25], ["Ti", "8f", 0, 0.359, 0.0563], ["P", "4c", 0, 0.7431, 0.25], ["O", "4a", 0, 0, 0]], "relaxed_in": "r²SCAN", "starting_structure": "a guess, made by putting other elements into another crystal's structure, and relaxing or resizing it with learned potentials"}, "ground_state": {"method": "r²SCAN", "program": "dft", "energy_above_hull_meV_per_atom": 0, "magnetic_order": "none"}, "notes_on_the_results": {"notes": ["The plasma frequency is 4.46 eV along c, 2.88 along a and 2.33 along b, with a root mean square of 3.35. On their own k-mesh, these sums have 0.55 states per eV and atom at the Fermi level.", "The resistivity times λ is 10.3 × 10⁻¹⁶ Ω m² along c, 17.8 along a and 25.1 along b, with a harmonic mean of 15.5."]}, "run_times": {"this_property": ["r²SCAN single point with band energies, 5 runs (10 atoms, 400 k-points): from 8 s (bands at 114 k-points) to 13 s (bands at 320 k-points) on 16 vCPUs (AMD EPYC), summing to 52 s.", "BoltzTraP2, band interpolation and Boltzmann transport, 3 runs (10 atoms, 9 bands): from 6 s (114 irreducible k-points) to 7 s (285 irreducible k-points) on 4 vCPUs, summing to 19 s.", "Together these used 15 vCPU-minutes."]}}